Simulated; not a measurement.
{"reaction": "Ni(CH2CHCH2)Cp + HI → Ni(CH2CHCH2)I + CpH", "what": "Protolysis in the gas: the I of HI takes the place of Cp on Ni, and that leaves with its H.", "abbreviations": {"CpH": "cyclopentadiene, C5H6", "Cp": "cyclopentadienyl, C5H5", "CH2CHCH2": "allyl"}, "about": "One reaction of two uncharged molecules in the gas. The first is a precursor for atomic layer or chemical vapour deposition, a fragment of one or the product of its earlier exchanges, and the other a co-reactant, etchant, by-product or radical that it may meet. Such reactions run where doses overlap, and are only analogues of those on a surface. The reaction was listed by rule, so the same pair may react faster in another way, and its molecules may never have been made. Each is taken as a monomer, though some, such as BH3 and many of Al's, dimerise. Formulas show which atoms are joined, and no multiple bonds.", "method": {"program": "PySCF 2.15.1, in Gaussian basis sets with density fitting. Elements beyond Kr have scalar-relativistic core potentials, and lighter ones no relativity.", "search": "The learned potential OrbMol-v2 searched each molecule's shapes, conformers and spins. It sought the path from random guesses with the bonds half made, and by drawing the free molecules together, and followed each saddle down on both sides. Isomers of one complex are taken to interconvert freely.", "structures": "The lowest few forms of each molecule and the lowest path's saddles were relaxed in ωB97X-D3(BJ), in def2-TZVP with def2-SVP on C and H. So were that path's intermediates, and the reactants' complex and the deepest one where the potential binds them by over 34 kJ/mol, in one whole spin. That functional also gave the harmonic vibrations (by finite differences), the dipoles, the Mayer bond orders and the Hirshfeld charges, whose free atoms are spherical, spin-restricted Hartree–Fock ones.", "energies": "Single points on those structures in def2-TZVPD, with no counterpoise correction. ωB97M-V is the main method, and each molecule has the spin that is lowest in it. Open shells are unrestricted, and so is a singlet saddle, pair's complex or molecule with a partly filled d shell, where ωB97X-D3(BJ) finds that lower. Those states were tested for stability only in that functional, from which the others start. The d⁰ molecules of Cr, Ru and Os were tested too, unless a doubt says otherwise, but are taken as open shells only where all four functionals prefer that by 8 kJ/mol or more, since exact exchange favours it. Other singlet molecules are restricted and untested. r²SCAN has no exact exchange, and usually puts barriers too low. Spin–orbit coupling is left out, but for the levels of free O, OH and halogen atoms, which are from separate first-order PBE0 runs in our DFT code.", "CCSD(T)": "On restricted Hartree–Fock orbitals with a frozen core, in def2-TZVPP, plus MP2's change on going to def2-QZVPP. It isn't extrapolated to a complete basis. Transition metals' outer s and p shells, and the d shells of Ga to Br and In to I, are correlated in these valence bases with no counterpoise correction, which overbinds their saddles and complexes (by up to 26 kJ/mol, or 39%, in a few tests in MP2).", "thermal_terms": "Ideal gases at 1 bar, of rigid rotors with unscaled harmonic vibrations, each in one conformer. The entropy of modes under about 100 cm⁻¹ is damped by Grimme's formula. All the methods share these terms.", "rates": "Transition-state theory from the free reactants over each saddle, with Eckart's tunnelling. That is in series with their meeting, as hard spheres 5 Å across, and with the products' parting, by detailed balance with such a meeting (or for a single product, with its falling apart at kT/h). They're forward rates, in the limit of high pressure, with any complex in a steady state. An error of 10 kJ/mol changes one eightfold at 300 °C. The shared entropies' error can be tenfold too, and isn't in the spread."}, "known_errors": ["Against measurements on small molecules, ωB97M-V missed three of our five marks. Its reaction enthalpies are off by 7 kJ/mol on average (8%) in 27 cases with no transition metal, which passed, and by 20 (24%) in 14 with one, which missed. Its 16 rates of abstraction are off threefold on average, which passed. Its 12 other rates are off twentyfold, and their changes between like cases by 106%, which missed. The worst are its only two of transition metals: Ti(NMe2)4 with NH3 is ten million times too slow, for no known reason, and Fe(CO)4 with H2, which changes spin, 20,000 times too fast. Its 20 activation energies are off by 7 kJ/mol (42%), which missed. In that order CCSD(T), which lacks that Ti case, is off by 6%, 16%, elevenfold, eightfold and 21%. Four more cases have no calculated rate. Nearly all the rates are of silanes and germanes, and none is of Mo, W, Ru, Rh or Ir, nor of an exchange between centres, a silylation, an addition to an oxo or a transfer of O.", "In 47 random cases with a rate, most of them small, a separate search from other random starts gave one over ten times higher in 1 (2%), by 300,000 times, and over ten times lower in 2.", "DFT refines only the potential's lowest saddle for a stage, unless that fails. "], "molecules": {"Ni(CH2CHCH2)Cp": {"spin": "singlet", "reacting_bonds": ["Ni–C 2.08 Å, order 0.43; summed over that group's 5 donor atoms, 1.74"], "charges_e": ["Ni +0.10"], "dipole_D": 0.98, "symmetry_number": 1}, "HI": {"spin": "singlet", "reacting_bonds": ["H–I 1.61 Å, order 0.99"], "dipole_D": 0.51, "symmetry_number": 1}, "Ni(CH2CHCH2)I": {"spin": "singlet", "other_spins_over_it_kJ_mol": {"triplet": {"ωB97M-V": 23.7, "PW6B95-D3(BJ)": 26.1, "PBE0-D3(BJ)": 21.5, "r²SCAN-D4": 53.1}}, "reacting_bonds": ["Ni–I 2.38 Å, order 1.00"], "charges_e": ["Ni +0.11"], "dipole_D": 5.45, "symmetry_number": 1}, "CpH": {"spin": "singlet", "reacting_bonds": ["H–C 1.11 Å, order 0.92"], "dipole_D": 0.49, "symmetry_number": 2}}, "reaction_enthalpy_at_298_K_kJ_mol": {"ωB97M-V": 25.7, "PW6B95-D3(BJ)": 25.8, "PBE0-D3(BJ)": 20.9, "r²SCAN-D4": 38.5, "CCSD(T)": 43.5, "range": "22.6 kJ/mol, 73% of their mean size", "signs": "agree"}, "of_which_zero_point_kJ_mol": 10.5, "reaction_entropy_at_298_K_J_mol_K": 43.2, "ωB97M-V_reaction_free_energy_at_1_bar_kJ_mol": {"100 °C": 9.6, "200 °C": 5.6, "300 °C": 1.8, "400 °C": -1.8}, "paths": [{"whole_spin": "singlet", "tries": 176, "path": "The lowest found. A lower one may exist.", "stages": [{"saddle_between": "the reactants' complex and the products' complex, by descents on the potential, whose saddle is like this one", "imaginary_mode_cm-1": "1000i", "enthalpy_over_the_free_reactants_at_298_K_kJ_mol": {"ωB97M-V": 47.6, "PW6B95-D3(BJ)": 35.5, "PBE0-D3(BJ)": 21.2, "r²SCAN-D4": 13.5, "range": "34.1 kJ/mol, 116% of their mean size", "signs": "agree"}, "of_which_zero_point_kJ_mol": 1.5, "entropy_at_298_K_J_mol_K": -150.5, "parting": ["Ni–C 2.11 Å, order 0.39; summed over that group's 5 donor atoms, 1.78", "H–I 2.01 Å, order 0.49"], "forming": ["Ni–I 3.75 Å, order 0.07", "H–C 1.38 Å, order 0.44"], "charge_on_the_first_reactants_atoms_e": 0.36, "structure_Å": "Ni 0.00 0.00 0.00; C -1.33 -1.44 0.33; H -0.79 -2.01 1.09; H -1.75 -2.00 -0.50; C -1.86 -0.17 0.66; H -2.64 0.29 0.04; C -1.09 0.63 1.54; H -0.53 0.15 2.36; H -1.32 1.69 1.65; C 1.52 -0.81 -1.22; H 1.59 -1.86 -1.50; C 0.85 0.20 -1.94; H 0.29 0.06 -2.86; C 1.00 1.43 -1.22; H 0.56 2.39 -1.50; C 1.75 1.18 -0.06; H 2.02 1.91 0.70; C 2.15 -0.23 -0.03; H 3.13 -0.55 0.33; I 1.59 -1.85 2.84; H 1.65 -0.84 1.11"}], "lowest_complexes_found": [{"what": "the products' complex", "enthalpy_over_the_free_reactants_at_298_K_kJ_mol": {"ωB97M-V": -61.7, "PW6B95-D3(BJ)": -56.0, "PBE0-D3(BJ)": -65.9, "r²SCAN-D4": -59.5, "range": "9.9 kJ/mol, 16% of their mean size", "signs": "agree"}, "entropy_at_298_K_J_mol_K": -136.1, "parting": ["Ni–C 2.17 Å, order 0.41; summed over that group's 5 donor atoms, 0.82", "H–I 5.24 Å, order 0.00"], "forming": ["Ni–I 2.48 Å, order 0.84", "H–C 1.10 Å, order 0.91"], "charge_on_the_first_reactants_atoms_e": 0.25}]}], "rates": {"°C": [100, 200, 300, 400], "log10_rate_constant_cm3_per_molecule_and_s": {"ωB97M-V": [-20.7, -19.2, -18.2, -17.5], "PW6B95-D3(BJ)": [-19.0, -17.9, -17.1, -16.6], "PBE0-D3(BJ)": [-17.2, -16.4, -15.9, -15.5], "r²SCAN-D4": [-16.2, -15.6, -15.3, -15.0], "range": [4.5, 3.6, 2.9, 2.5]}, "ωB97M-V_log10_chance_per_collision": [-11.1, -9.7, -8.8, -8.1], "ωB97M-V_limited_at_300_°C_by": "a saddle", "ωB97M-V_tunnelling_factor_at_the_highest_saddle": [2.0, 1.5, 1.3, 1.2]}, "doubts": ["Some of these results are doubtful; see the notes after them."], "notes_on_the_results": {"doubts": ["CCSD(T) is unsure for Ni(CH2CHCH2)Cp, whose T1 diagnostic is 0.048.", "CCSD(T) is unsure for Ni(CH2CHCH2)I, whose T1 diagnostic is 0.056."]}, "run_times": ["search over shapes, conformers and spins, with the learned potential OrbMol-v2, 4 runs (2 to 19 atoms): 7 to 191 s each on 4 vCPUs (AMD EPYC, Intel Xeon).", "ωB97X-D3(BJ) relaxations and vibrations, and single points in four functionals, in PySCF, 2 runs (10 to 19 atoms): 1,217 to 2,500 s each on 8 vCPUs (AMD EPYC, Intel Xeon).", "ωB97X-D3(BJ) relaxations and vibrations, and single points in four functionals, in PySCF, 2 runs (2 to 11 atoms): 11 to 154 s each on 4 vCPUs (AMD EPYC).", "search for a reaction's path, with the learned potential OrbMol-v2, 2 runs (21 atoms): 787 to 788 s each on 16 vCPUs (AMD EPYC, Intel Xeon).", "ωB97X-D3(BJ) saddle search and vibrations, and single points in four functionals, in PySCF (21 atoms): 2,874 s on 8 vCPUs (Intel Xeon).", "ωB97X-D3(BJ) relaxation of a complex, its vibrations, and single points in four functionals, in PySCF (21 atoms): 1,679 s on 8 vCPUs (AMD EPYC).", "CCSD(T) in a triple-zeta basis, and MP2 in that and a quadruple-zeta one, in PySCF (19 atoms): 6,221 s on 32 vCPUs (AMD EPYC).", "CCSD(T) in a triple-zeta basis, and MP2 in that and a quadruple-zeta one, in PySCF (2 atoms): 5 s on 4 vCPUs (AMD EPYC).", "CCSD(T) in a triple-zeta basis, and MP2 in that and a quadruple-zeta one, in PySCF (10 atoms): 1,264 s on 16 vCPUs (AMD EPYC).", "CCSD(T) in a triple-zeta basis, and MP2 in that and a quadruple-zeta one, in PySCF (11 atoms): 295 s on 8 vCPUs (AMD EPYC)."]}